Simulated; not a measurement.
{"material": "P-3m1 Ba₅Nb₄O₁₅(0001) on Fddd Ag₂SeO₄(001)", "family": "junctions of semiconductors and insulators", "design": {"substrate": "Ag2SeO4", "film": "Ba5Nb4O15", "fit": 1}, "method": "One abrupt interface between two stoichiometric slabs in vacuum, at 0 K, with the film strained to the substrate. Indices are on the axes of each space group's standard setting. Each crystal was relaxed beforehand in r²SCAN+rVV10 in VASP. The learned potential PET-MAD ranked its faces and endings, and with D3 chose the arrangement, and but for magnetic metals and some other magnets set the film's thinning and inner displacements and each slab's far face, which DFT holds as they are. r²SCAN+rVV10 in our DFT code (PAW, 480 eV, dipole correction) relaxed up to 6 Å on each side of the interface, and the same atoms of each slab alone, for up to three pairs of endings. The values are those of the pair with the highest work of separation less the cost of its two cuts, which is the potential's less what the bare slabs gain in DFT. Band edges are those of the unstrained bulk crystals in HSE06, plus any spin–orbit shift from r²SCAN in VASP, lined up by the atoms' potentials in each slab's middle, and followed to the interface along any field there.", "check_against_measurements": {"summary": "The valence offsets were compared with published measurements on 103 pairs, whatever face was measured, and the conduction offsets on 40, many of them derived from measured gaps. They were 0.91 and 0.93 eV off (root mean square). Half of the valence offsets were within 0.38 eV, but 19 missed by over 1 eV, and the worst by 3.9 eV. Sorted afterwards, those with a face that is said to be made neutral by a partly filled plane, or with a warning of a field, did no better than predicting no change, and those with a gap of over 6 eV were about 1.2 eV off. The work and the dipole are unchecked. About a fifth of the library was added after this comparison: most of its magnets, ordered alloys and semimetals, every crystal of over 24 atoms, and those with Pr, Nd or a noble gas.", "properties": {"valence offset": {"bar": "missed, with a mean error in a change of 0.92 eV, against a bar of 0.35 and 1.76 for predicting no change", "least_change_taken_as_resolved": "0.95 eV"}, "conduction offset": {"bar": "missed, with a mean error in a change of 0.70 eV, against a bar of 0.35 and 1.42 for predicting no change", "least_change_taken_as_resolved": "0.95 eV"}}}, "known_limit": "Our DFT code often warns that a k-mesh, which is shifted off Γ, lacks the crystal's symmetry. For 107 bulk crystals with that warning, the HSE06 gaps were within 0.1 eV of VASP's. Its effect on the slabs is untested.", "warnings": ["Nothing tests how far the two crystals would react in time, or whether this interface could be grown. Other faces, endings or oxygen contents can give very different values."], "caution": "Some of these results are doubtful; see the notes after them.", "substrate": {"formula": "Ag2SeO4", "space_group": "Fddd", "lattice_lengths_A": [5.957, 10.39, 12.924], "face": "(001)", "cells_in_the_ending": 1, "outer_planes_before_relaxing": "O₂, Ag₂Se at 1.0 Å, O₂ at 1.9 Å", "on_the_relaxed_bare_face": "each element's outermost atom lies at a depth of 0.0 Å for O, 0.9 Å for Se and 1.0 Å for Ag", "hse06_gap_eV": 2.03, "r2scan_rvv10_gap_without_spin_orbit_coupling_eV": 0.72, "spin_orbit_coupling_included": true, "bare_ionisation_energy_eV": 7.25, "bare_electron_affinity_eV": 5.22}, "film": {"formula": "Ba5Nb4O15", "space_group": "P-3m1", "lattice_lengths_A": [5.789, 5.789, 11.753], "face": "(0001)", "cells_in_the_ending": 1, "outer_planes_before_relaxing": "Ba, O₃ at 0.5 Å, Nb at 1.3 Å, BaO₃ at 2.7 Å", "on_the_relaxed_bare_face": "each element's outermost atom lies at a depth of 0.0 Å for Ba, 0.2 Å for O and 1.0 Å for Nb", "note": "The lattice lengths are the unstrained crystal's, and the bare levels the strained film's.", "hse06_gap_eV": 4.1, "r2scan_rvv10_gap_without_spin_orbit_coupling_eV": 3.18, "spin_orbit_coupling_included": true, "bare_ionisation_energy_eV": 6.18, "bare_electron_affinity_eV": 2.08}, "fit": "1 cell of Ba₅Nb₄O₁₅(0001) on 1 of Ag₂SeO₄(001), with [2-1-10] along [100], in 30.9 Å² and 97 atoms; the film is strained by +3.6% and +2.9% in the plane and −2.1% along its normal", "values": {"valence_offset_eV": -2.41, "conduction_offset_eV": -0.34, "work_of_separation_J_per_m2": 0.68, "shortest_distance_across_A": 2.35, "interface_dipole_eV": -3.48, "alignment": "staggered (type II), with the lower conduction edge in Ba₅Nb₄O₁₅ and the higher valence edge in Ag₂SeO₄"}, "standard_errors": {}, "definitions": {"valence_offset_eV": "The film's valence edge less the substrate's.", "conduction_offset_eV": "The film's conduction edge less the substrate's.", "work_of_separation_J_per_m2": "The energy to part the interface into two relaxed slabs, with the film still strained.", "shortest_distance_across_A": "The shortest distance between an atom of the substrate and one of the film.", "interface_dipole_eV": "How far joining raises the film's levels against the substrate's, from where a common vacuum level puts them."}, "search": ["the learned potential PET-MAD, with D3's dispersion, relaxed 32 placings, and has a work of separation of 0.62 J/m² for this one", "Ag₂SeO₄ ends, before relaxing and in one cell of its face, in O₂, Ag₂Se at 1.0 Å, O₂ at 1.9 Å", "Ba₅Nb₄O₁₅ ends, before relaxing and in one cell of its face, in Ba, O₃ at 0.5 Å, Nb at 1.3 Å, BaO₃ at 2.7 Å"], "other_endings": [], "bonding": "shortest distance across 2.35 Å (O–Ag, the film's atom first); contacts within 1.17 times their covalent radii and 0.7 Å of both atoms' shortest: O–Ag 3.2 per nm² at 2.35 Å, Ba–O 6.5 per nm² at 2.66–2.69 Å", "structure": {"cell_A": [[5.957, 0.0, 0.0], [-2.979, 5.195, 0.0], [0.0, 0.0, 60.48]], "symbols": "O O Ag Ag Se O O O O Ag Ag Se O O O O Ag Ag Se O O O O Ag Ag Se O O O O Ag Ag Se O O O O Ag Ag Se O O O O Ag Ag Se O O Ba O O O Nb Ba O O O Nb Ba O O O Nb O O O Ba Nb O O O Ba Ba O O O Nb Ba O O O Nb Ba O O O Nb O O O Ba Nb O O O Ba", "substrate_atoms": 49, "positions_from_the_learned_potential_A": [[2.04, 4.18, 7.81], [0.94, 1.03, 7.81], [0.07, 3.35, 8.8], [2.9, 1.87, 8.81], [-0.0, 0.01, 8.71], [4.98, 0.99, 9.66], [-2.0, 4.22, 9.65], [2.43, 1.61, 11.14], [0.54, 3.59, 11.14], [-1.54, 4.46, 12.0], [4.52, 0.74, 12.0], [1.49, 2.6, 12.08], [2.43, 3.59, 13.02], [0.55, 1.6, 13.02], [-0.94, 4.2, 14.34], [3.91, 0.99, 14.34], [2.98, 3.3, 15.3], [0.0, 1.89, 15.3], [2.98, 0.0, 15.3], [2.04, 0.99, 16.25], [0.94, 4.2, 16.25], [-0.55, 1.6, 17.57], [3.53, 3.59, 17.57], [1.49, 4.49, 18.53], [1.49, 0.7, 18.53], [-1.49, 2.6, 18.53], [-0.55, 3.59, 19.48], [3.53, 1.6, 19.48], [2.04, 4.2, 20.8], [0.94, 0.99, 20.8], [-0.0, 3.3, 21.76], [2.98, 1.89, 21.76], [0.0, 0.0, 21.76], [5.02, 0.99, 22.71], [-2.04, 4.2, 22.71], [2.43, 1.6, 24.03], [0.55, 3.59, 24.03], [-1.5, 4.47, 24.97], [4.5, 0.72, 24.97], [1.49, 2.6, 24.98], [2.42, 3.6, 25.94], [0.57, 1.61, 25.95], [-0.95, 4.17, 27.33], [3.84, 1.1, 27.26], [2.87, 3.43, 28.27], [-0.01, 1.91, 28.25], [2.94, 0.06, 28.19], [1.95, 1.0, 29.15], [0.96, 4.4, 29.2], [3.01, 3.75, 52.67], [4.43, 1.44, 52.45], [0.3, 3.64, 52.46], [1.29, 0.95, 52.46], [0.02, 2.02, 51.67], [3.0, 0.28, 50.47], [1.62, 2.83, 50.2], [-0.08, 0.19, 50.2], [-1.48, 3.0, 50.19], [3.0, 3.74, 49.16], [0.02, 2.01, 47.96], [3.0, 2.01, 47.96], [1.51, 4.6, 47.96], [-1.47, 4.6, 47.96], [3.0, 0.27, 46.74], [4.44, 1.13, 45.73], [0.03, 3.8, 45.73], [1.54, 1.1, 45.74], [3.0, 3.74, 45.55], [0.02, 2.0, 44.29], [1.48, 2.8, 43.49], [-0.02, 0.34, 43.48], [-1.4, 2.87, 43.49], [3.0, 0.27, 43.04], [3.0, 3.74, 41.37], [4.51, 1.22, 40.92], [0.06, 3.67, 40.93], [1.43, 1.14, 40.92], [0.02, 2.01, 40.12], [3.0, 0.27, 38.86], [1.56, 2.89, 38.67], [0.01, 0.21, 38.68], [-1.51, 2.91, 38.67], [3.0, 3.74, 37.67], [0.02, 2.01, 36.45], [3.0, 2.01, 36.45], [1.51, 4.6, 36.45], [-1.47, 4.6, 36.45], [2.99, 0.28, 35.22], [4.39, 1.17, 34.21], [0.07, 3.82, 34.2], [1.52, 1.05, 34.23], [3.0, 3.73, 33.9], [0.02, 2.0, 32.72], [1.54, 2.65, 31.97], [-0.16, 0.36, 31.94], [-1.29, 2.98, 31.89], [3.0, 0.25, 31.67]], "relaxed_positions_A": [[2.04, 4.18, 7.81], [0.94, 1.03, 7.81], [0.07, 3.35, 8.8], [2.9, 1.87, 8.81], [-0.0, 0.01, 8.71], [4.98, 0.99, 9.66], [-2.0, 4.22, 9.65], [2.43, 1.61, 11.14], [0.54, 3.59, 11.14], [-1.54, 4.46, 12.0], [4.52, 0.74, 12.0], [1.49, 2.6, 12.08], [2.43, 3.59, 13.02], [0.55, 1.6, 13.02], [-0.94, 4.2, 14.34], [3.91, 0.99, 14.34], [2.98, 3.3, 15.3], [0.0, 1.89, 15.3], [2.98, 0.0, 15.3], [2.04, 0.99, 16.25], [0.94, 4.2, 16.25], [-0.55, 1.6, 17.57], [3.53, 3.59, 17.57], [1.49, 4.49, 18.53], [1.49, 0.7, 18.53], [-1.49, 2.6, 18.53], [-0.55, 3.59, 19.48], [3.53, 1.6, 19.48], [2.04, 4.2, 20.8], [0.94, 0.99, 20.8], [0.0, 3.3, 21.76], [2.98, 1.89, 21.76], [0.0, 0.0, 21.76], [5.02, 0.99, 22.71], [-2.04, 4.2, 22.71], [2.43, 1.6, 24.03], [0.55, 3.59, 24.03], [-1.56, 4.43, 24.99], [4.47, 0.68, 24.96], [1.5, 2.6, 24.98], [2.39, 3.56, 25.98], [0.55, 1.59, 25.89], [-0.79, 4.33, 27.24], [4.1, 1.15, 27.29], [2.94, 3.42, 29.96], [0.14, 2.11, 28.14], [3.09, 0.17, 28.12], [2.11, 1.13, 29.1], [0.96, 4.42, 29.22], [2.88, 3.64, 52.43], [4.29, 1.33, 52.21], [0.16, 3.53, 52.22], [1.15, 0.84, 52.22], [-0.11, 1.9, 51.43], [2.86, 0.17, 50.22], [1.48, 2.72, 49.96], [-0.21, 0.08, 49.96], [-1.62, 2.89, 49.95], [2.86, 3.63, 48.92], [-0.12, 1.9, 47.72], [2.86, 1.9, 47.72], [1.37, 4.49, 47.72], [-1.61, 4.49, 47.71], [2.86, 0.16, 46.5], [4.3, 1.01, 45.49], [-0.11, 3.69, 45.49], [1.41, 0.99, 45.49], [2.86, 3.63, 45.31], [-0.12, 1.89, 44.04], [1.34, 2.69, 43.25], [-0.16, 0.23, 43.24], [-1.54, 2.76, 43.24], [2.86, 0.16, 42.8], [2.86, 3.63, 41.13], [4.38, 1.11, 40.68], [-0.07, 3.56, 40.68], [1.3, 1.03, 40.68], [-0.12, 1.9, 39.88], [2.86, 0.16, 38.61], [1.42, 2.78, 38.43], [-0.13, 0.1, 38.43], [-1.65, 2.8, 38.43], [2.86, 3.63, 37.42], [-0.12, 1.9, 36.21], [2.86, 1.9, 36.21], [1.37, 4.49, 36.21], [-1.61, 4.49, 36.2], [2.85, 0.16, 35.0], [4.29, 1.01, 33.96], [-0.14, 3.7, 33.97], [1.41, 0.99, 34.0], [2.86, 3.61, 33.76], [-0.12, 1.86, 32.5], [1.34, 2.68, 31.78], [-0.08, 0.2, 31.72], [-1.52, 2.71, 31.63], [2.84, 0.11, 31.48]], "largest_force_eV_per_A": 0.068}, "notes_on_the_results": {"warnings": ["In the slab of Ba₅Nb₄O₁₅, the elements' potentials have shifted from the bulk's by amounts that differ by 0.29 eV, and their mean places its edges.", "The joined cell has rearranged, moving an atom of Ag in Ag₂SeO₄ by 1.7 Å, and another search could end elsewhere.", "The crystals have begun to react or mix, and the values include that. These atoms have lost at least half of their shortest bonds to their own crystal, and are bonded to the other: 1 Ag of Ag₂SeO₄ (from O to O)."]}, "run_times": ["structure search with the learned potential PET-MAD and D3 (97 atoms): 309 s on 16 vCPUs (AMD EPYC).", "r²SCAN+rVV10 potentials and edges of a bulk crystal in our DFT code, 2 runs (14 to 24 atoms): 6 to 7 s each on 16 vCPUs (AMD EPYC).", "HSE06 band edges of a bulk crystal in our DFT code (14 atoms): 20 s on 16 vCPUs (AMD EPYC).", "HSE06 band edges of a bulk crystal in our DFT code (24 atoms): 9 s on 60 vCPUs (AMD EPYC).", "r²SCAN+rVV10 relaxation of a slab in our DFT code, 3 runs (48 to 97 atoms): 68 to 1,704 s each on 16 vCPUs (Intel Xeon).", "r²SCAN+rVV10 single point of a slab in our DFT code, 3 runs (48 to 97 atoms): 33 to 234 s each on 16 vCPUs (Intel Xeon)."]}